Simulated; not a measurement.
{"material": "Fm-3m La(100) on I4/mmm Sr₃Ti₂O₇(001)", "family": "metals on semiconductors and insulators", "design": {"substrate": "Sr3Ti2O7", "film": "La Fm-3m", "fit": 1}, "method": "One abrupt interface between two stoichiometric slabs in vacuum, at 0 K, with the film strained to the substrate. Indices are on the axes of each space group's standard setting. Each crystal was relaxed beforehand in r²SCAN+rVV10 in VASP. The learned potential PET-MAD ranked its faces and endings, and with D3 chose the arrangement, and but for magnetic metals and some other magnets set the film's thinning and inner displacements and each slab's far face, which DFT holds as they are. r²SCAN+rVV10 in our DFT code (PAW, 480 eV, dipole correction) relaxed up to 6 Å on each side of the interface, and the same atoms of each slab alone, for up to three pairs of endings. The values are those of the pair with the highest work of separation less the cost of its two cuts, which is the potential's less what the bare slabs gain in DFT. Band edges are those of the unstrained bulk crystals in HSE06, plus any spin–orbit shift from r²SCAN in VASP, lined up by the atoms' potentials in each slab's middle, and followed to the interface along any field there.", "check_against_measurements": {"summary": "The barriers were compared with published measurements on 249 pairs, whatever face was measured and with a pair's two barriers related by its measured gap, and were 0.45 eV off for electrons and 0.53 for holes (root mean square), with the largest misses on wide gaps. Their differences between two substrates under one metal beat predicting none, though for electrons only narrowly without the gaps of over 5 eV, but those between two metals on one substrate didn't: they were 0.44 eV off against 0.38, though 70% of those measured at 0.2 eV or more had the right sign. The works were compared with those of 62 pairs, mostly from liquid drops on ceramics or glass and then raised by 28% (the median by which the solid metals' calculated surface energies exceed their liquids' measured surface tensions), and were 0.76 J/m² too high on average, most of all on nitrides, SiC and diamond, and their differences were worse than predicting none (1.04 against 0.54 J/m²). The dipole is unchecked. Where two metals' barriers were calculated to differ by 0.65 eV or more, the measured difference was typically a third of that, so a ranking of metals is the calculation's, and may not hold in real contacts. The 25 electron barriers that were calculated at 0.6 eV or less, with 1.5 eV or more for holes, were 0.5 eV too low on average. About a fifth of the library was added after this comparison: most of its magnets, ordered alloys and semimetals, every crystal of over 24 atoms, and those with Pr, Nd or a noble gas. Eleven electron barriers with those metals, seven of them Cr's, were then 0.77 eV off, or 0.43 without Cr on BN, which was 2.2 eV too low. Three more were stopped unfinished.", "properties": {"electron barrier": {"bar": "missed, with an error in a change of substrate of 0.63 eV, against a bar of 0.40 and 1.31 for predicting no change", "least_change_taken_as_resolved": "0.65 eV"}, "hole barrier": {"bar": "missed, with an error in a change of substrate of 0.80 eV, against a bar of 0.40 and 1.71 for predicting no change", "least_change_taken_as_resolved": "0.8 eV"}}, "failed": {"a barrier's change between two metals on one substrate": "an error of 0.44 eV, against a bar of 0.40 and 0.38 for predicting no change", "work of separation": "an error in a change of 1.04 J/m², against a bar of 0.45 and 0.54 for predicting no change"}}, "known_limit": "Against measurements of liquid metals on crystals with a gap, this method's works of separation did worse than predicting no change. They are those of ideal, clean faces, and can be many times the measured ones, above all on diamond, SiC and nitrides. Our DFT code often warns that a k-mesh, which is shifted off Γ, lacks the crystal's symmetry. For 107 bulk crystals with that warning, the HSE06 gaps were within 0.1 eV of VASP's. Its effect on the slabs is untested.", "warnings": ["Nothing tests how far the two crystals would react in time, or whether this interface could be grown. Other faces, endings or oxygen contents can give very different values."], "caution": "Some of these results are doubtful; see the notes after them.", "substrate": {"formula": "Sr3Ti2O7", "space_group": "I4/mmm", "lattice_lengths_A": [3.896, 3.896, 20.329], "face": "(001)", "cells_in_the_ending": 1, "outer_planes_before_relaxing": "SrO, TiO₂ at 2.0 Å", "on_the_relaxed_bare_face": "each element's outermost atom lies at a depth of 0.0 Å for O, 0.2 Å for Sr and 1.9 Å for Ti", "hse06_gap_eV": 3.45, "r2scan_rvv10_gap_without_spin_orbit_coupling_eV": 2.35, "spin_orbit_coupling_included": true, "bare_ionisation_energy_eV": 4.75, "bare_electron_affinity_eV": 1.3}, "film": {"formula": "La", "space_group": "Fm-3m", "lattice_lengths_A": [5.255, 5.255, 5.255], "face": "(100)", "cells_in_the_ending": 1, "outer_planes_before_relaxing": "La, La at 2.6 Å", "note": "The lattice lengths are the unstrained crystal's, and the bare levels the strained film's.", "bare_work_function_eV": 2.7}, "fit": "1 cell of La(100) on 1 of Sr₃Ti₂O₇(001), with [01-1] along [010], in 15.2 Å² and 29 atoms; the film is strained by +4.9% and +4.9% in the plane and −10.2% along its normal", "values": {"electron_barrier_eV": 0.06, "hole_barrier_eV": 3.39, "work_of_separation_J_per_m2": 1.65, "shortest_distance_across_A": 2.29, "interface_dipole_eV": 1.34}, "standard_errors": {"electron_barrier_eV": 0.2, "hole_barrier_eV": 0.2, "interface_dipole_eV": 0.2}, "definitions": {"electron_barrier_eV": "The substrate's conduction edge less the Fermi level.", "hole_barrier_eV": "The Fermi level less the substrate's valence edge.", "work_of_separation_J_per_m2": "The energy to part the interface into two relaxed slabs, with the film still strained.", "shortest_distance_across_A": "The shortest distance between an atom of the substrate and one of the film.", "interface_dipole_eV": "How far joining raises the film's levels against the substrate's, from where a common vacuum level puts them.", "standard_errors": "Rough allowances for tied endings, a field in a slab, charge in r²SCAN's bands or a semimetal's gap on the k-mesh. They aren't statistical, and leave out the method's own error."}, "search": ["the learned potential PET-MAD, with D3's dispersion, relaxed 32 placings, and has a work of separation of 1.72 J/m² for this one", "Sr₃Ti₂O₇ ends, before relaxing and in one cell of its face, in SrO, TiO₂ at 2.0 Å"], "other_endings": [], "bonding": "shortest distance across 2.29 Å (La–O, the film's atom first); contacts within 1.17 times their covalent radii and 0.7 Å of both atoms' shortest: La–O 6.6 per nm² at 2.29 Å", "structure": {"cell_A": [[3.896, 0.0, 0.0], [0.0, 3.896, 0.0], [0.0, 0.0, 43.2]], "symbols": "O Sr Ti O O Sr O O O Ti Sr O O Sr Ti O O Sr O O O Ti Sr O La La La La La", "substrate_atoms": 24, "positions_from_the_learned_potential_A": [[3.89, 3.89, 6.77], [1.96, 1.95, 6.97], [0.01, 0.0, 8.68], [3.89, 1.95, 8.72], [1.95, 3.89, 8.72], [1.95, 1.95, 10.7], [3.89, 3.89, 10.69], [0.0, 1.95, 12.63], [1.95, 0.0, 12.63], [0.0, 0.0, 12.66], [1.95, 1.95, 14.43], [0.0, 0.0, 14.62], [1.95, 1.95, 16.9], [0.0, 0.0, 17.09], [1.95, 1.95, 18.86], [1.95, 3.9, 18.89], [3.9, 1.95, 18.89], [0.0, 0.0, 20.81], [1.95, 1.95, 20.87], [1.95, 3.89, 22.83], [0.0, 1.95, 22.84], [1.95, 1.95, 22.78], [0.0, 0.0, 24.54], [1.95, 1.95, 24.86], [1.95, 1.91, 36.43], [0.0, 3.87, 34.21], [1.95, 1.93, 31.75], [0.02, 3.87, 29.38], [1.95, 1.94, 27.16]], "relaxed_positions_A": [[3.89, 3.89, 6.77], [1.96, 1.95, 6.97], [0.01, 0.0, 8.68], [3.89, 1.95, 8.72], [1.95, 3.89, 8.72], [1.95, 1.95, 10.7], [3.89, 3.89, 10.69], [0.0, 1.95, 12.63], [1.95, 0.0, 12.63], [0.0, 0.0, 12.66], [1.95, 1.95, 14.43], [0.0, 0.0, 14.62], [1.95, 1.95, 16.9], [0.0, 0.0, 17.09], [1.95, 1.95, 18.86], [1.95, 3.9, 18.89], [3.9, 1.95, 18.89], [0.0, -0.0, 20.81], [1.95, 1.95, 20.87], [1.95, 3.9, 22.84], [0.0, 1.95, 22.84], [1.95, 1.95, 22.77], [0.0, -0.0, 24.51], [1.95, 1.95, 24.91], [1.95, 1.92, 36.79], [0.01, 3.88, 34.57], [1.95, 1.94, 32.12], [0.0, 3.89, 29.66], [1.95, 1.95, 27.21]], "largest_force_eV_per_A": 0.018}, "notes_on_the_results": {"warnings": ["The Fermi level has reached r²SCAN's own conduction band, whose carriers hold it back, so the barriers are less sure. The edges are read just behind the relaxed atoms."]}, "run_times": ["structure search with the learned potential PET-MAD and D3 (29 atoms): 114 s on 16 vCPUs (AMD EPYC).", "r²SCAN+rVV10 potentials and edges of a bulk crystal in our DFT code (12 atoms): 9 s on 16 vCPUs (AMD EPYC).", "HSE06 band edges of a bulk crystal in our DFT code (12 atoms): 14 s on 16 vCPUs (AMD EPYC).", "r²SCAN+rVV10 relaxation of a slab in our DFT code, 3 runs (5 to 29 atoms): 24 to 91 s each on 16 vCPUs (AMD EPYC, Intel Xeon).", "r²SCAN+rVV10 single point of a slab in our DFT code, 2 runs (5 to 29 atoms): 42 to 201 s each on 16 vCPUs (Intel Xeon).", "r²SCAN+rVV10 single point of a slab in our DFT code (24 atoms): 32 s on 16 vCPUs (Intel Xeon)."]}